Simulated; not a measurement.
{"material": "Pbca ZnAs(010) on C2/m Gd₃BiO₃(100)", "family": "junctions of semiconductors and insulators", "design": {"substrate": "Gd3BiO3", "film": "ZnAs", "fit": 1}, "method": "One abrupt interface between two stoichiometric slabs in vacuum, at 0 K, with the film strained to the substrate. Indices are on the axes of each space group's standard setting. Each crystal was relaxed beforehand in r²SCAN+rVV10 in VASP. The learned potential PET-MAD ranked its faces and endings, and with D3 chose the arrangement, and but for magnetic metals and some other magnets set the film's thinning and inner displacements and each slab's far face, which DFT holds as they are. r²SCAN+rVV10 in our DFT code (PAW, 480 eV, dipole correction) relaxed up to 6 Å on each side of the interface, and the same atoms of each slab alone, for up to three pairs of endings. The values are those of the pair with the highest work of separation less the cost of its two cuts, which is the potential's less what the bare slabs gain in DFT. Band edges are those of the unstrained bulk crystals in HSE06, plus any spin–orbit shift, lined up by the atoms' potentials in each slab's middle, and followed to the interface along any field there. The spin–orbit shifts of Gd₃BiO₃ are HSE06's own, on that build. They're how far the whole zone's edges move, against the mean potential, when the coupling is turned on. The spin–orbit shifts of ZnAs are from r²SCAN in VASP.", "check_against_measurements": {"summary": "The valence offsets were compared with published measurements on 103 pairs, whatever face was measured, and the conduction offsets on 40, many of them derived from measured gaps. They were 0.91 and 0.93 eV off (root mean square). Half of the valence offsets were within 0.38 eV, but 19 missed by over 1 eV, and the worst by 3.9 eV. Sorted afterwards, those with a face that is said to be made neutral by a partly filled plane, or with a warning of a field, did no better than predicting no change, and those with a gap of over 6 eV were about 1.2 eV off. The work and the dipole are unchecked. About a fifth of the library was added after this comparison: most of its magnets, ordered alloys and semimetals, every crystal of over 24 atoms, and those with Pr, Nd or a noble gas.", "properties": {"valence offset": {"bar": "missed, with a mean error in a change of 0.92 eV, against a bar of 0.35 and 1.76 for predicting no change", "least_change_taken_as_resolved": "0.95 eV"}, "conduction offset": {"bar": "missed, with a mean error in a change of 0.70 eV, against a bar of 0.35 and 1.42 for predicting no change", "least_change_taken_as_resolved": "0.95 eV"}}}, "known_limit": "Where our DFT code holds a lanthanide's 4f shell in the core, it uses pslibrary's PAW files with an added f projector. That projector was set by agreement with VASP, so a repeat in VASP isn't wholly independent. Our DFT code often warns that a k-mesh, which is shifted off Γ, lacks the crystal's symmetry. For 107 bulk crystals with that warning, the HSE06 gaps were within 0.1 eV of VASP's. Its effect on the slabs is untested.", "warnings": ["The 4f electrons of Gd are held in the core, as for a trivalent atom, by pslibrary's PAW files with an added f projector that was set by agreement with VASP.", "Nothing tests how far the two crystals would react in time, or whether this interface could be grown. Other faces, endings or oxygen contents can give very different values."], "caution": "Some of these results are doubtful; see the notes after them.", "substrate": {"formula": "Gd3BiO3", "space_group": "C2/m", "lattice_lengths_A": [13.196, 3.935, 11.794], "face": "(100)", "cells_in_the_ending": 1, "outer_planes_before_relaxing": "O, Gd₂Bi at 0.7 Å, GdO at 1.1 Å, O at 1.5 Å", "on_the_relaxed_bare_face": "each element's outermost atom lies at a depth of 0.0 Å for O, 0.4 Å for Bi and 0.7 Å for Gd", "hse06_gap_eV": 0.63, "r2scan_rvv10_gap_without_spin_orbit_coupling_eV": 0.48, "spin_orbit_coupling_included": true, "bare_ionisation_energy_eV": 2.58, "bare_electron_affinity_eV": 1.94}, "film": {"formula": "ZnAs", "space_group": "Pbca", "lattice_lengths_A": [5.661, 7.215, 7.531], "face": "(010)", "cells_in_the_ending": 1, "outer_planes_before_relaxing": "Zn₂, As₂ at 0.3 Å, As₂ at 1.4 Å, Zn₂ at 1.7 Å", "on_the_relaxed_bare_face": "each element's outermost atom lies at a depth of 0.0 Å for As and 0.8 Å for Zn", "note": "The lattice lengths are the unstrained crystal's, and the bare levels the strained film's.", "hse06_gap_eV": 0.91, "r2scan_rvv10_gap_without_spin_orbit_coupling_eV": 0.78, "spin_orbit_coupling_included": true, "bare_ionisation_energy_eV": 4.92, "bare_electron_affinity_eV": 4.01}, "fit": "2 cells of ZnAs(010) on 2 of Gd₃BiO₃(100), with [001] along [010], in 92.8 Å² and 224 atoms; the film is strained by +4.5% and +4.2% in the plane and −2.3% along its normal", "values": {"valence_offset_eV": -1.01, "conduction_offset_eV": -0.73, "work_of_separation_J_per_m2": 0.92, "shortest_distance_across_A": 1.99, "interface_dipole_eV": 1.33, "alignment": "a broken gap (type III), with the lower conduction edge in ZnAs and the higher valence edge in Gd₃BiO₃"}, "standard_errors": {"valence_offset_eV": 0.07, "conduction_offset_eV": 0.07, "interface_dipole_eV": 0.07}, "definitions": {"valence_offset_eV": "The film's valence edge less the substrate's.", "conduction_offset_eV": "The film's conduction edge less the substrate's.", "work_of_separation_J_per_m2": "The energy to part the interface into two relaxed slabs, with the film still strained.", "shortest_distance_across_A": "The shortest distance between an atom of the substrate and one of the film.", "interface_dipole_eV": "How far joining raises the film's levels against the substrate's, from where a common vacuum level puts them.", "standard_errors": "Rough allowances for tied endings, a field in a slab, charge in r²SCAN's bands or a semimetal's gap on the k-mesh. They aren't statistical, and leave out the method's own error."}, "search": ["the learned potential PET-MAD, with D3's dispersion, relaxed 32 placings, and has a work of separation of 1.06 J/m² for this one", "Gd₃BiO₃ ends, before relaxing and in one cell of its face, in O, Gd₂Bi at 0.7 Å, GdO at 1.1 Å, O at 1.5 Å", "ZnAs ends, before relaxing and in one cell of its face, in Zn₂, As₂ at 0.3 Å, As₂ at 1.4 Å, Zn₂ at 1.7 Å", "the potential has no spin, and was given Y in place of Gd"], "other_endings": [], "bonding": "shortest distance across 1.99 Å (Zn–O, the film's atom first); contacts within 1.17 times their covalent radii and 0.7 Å of both atoms' shortest: Zn–O 1.1 per nm² at 1.99 Å, Zn–Bi 2.2 per nm² at 2.76–3.09 Å, As–Gd 8.6 per nm² at 3.01–3.64 Å, As–Bi 1.1 per nm² at 3.03 Å, Zn–Gd 3.2 per nm² at 3.27–3.66 Å", "structure": {"cell_A": [[7.869, 0.0, 0.0], [0.0, 11.794, 0.0], [0.0, 0.0, 60.48]], "symbols": "O Bi Gd Gd Gd O O O O Gd Gd Gd Bi O O Bi Gd Gd Gd O O O O Gd Gd Gd Bi O O Bi Gd Gd Gd O O O O Gd Gd Gd Bi O O Bi Gd Gd Gd O O O O Gd Gd Gd Bi O O Bi Gd Gd Gd O O O O Gd Gd Gd Bi O O Bi Gd Gd Gd O O O O Gd Gd Gd Bi O O Bi Gd Gd Gd O O O O Gd Gd Gd Bi O O Bi Gd Gd Gd O O O O Gd Gd Gd Bi O Zn Zn As As As As Zn Zn Zn Zn As As As As Zn Zn Zn Zn As As As As Zn Zn Zn Zn As As As As Zn Zn Zn Zn As As As As Zn Zn Zn Zn As As As As Zn Zn Zn Zn As As As As Zn Zn Zn Zn As As As As Zn Zn Zn Zn As As As As Zn Zn Zn Zn As As As As Zn Zn Zn Zn As As As As Zn Zn Zn Zn As As As As Zn Zn Zn Zn As As As As Zn Zn Zn Zn As As As As Zn Zn", "substrate_atoms": 112, "positions_from_the_learned_potential_A": [[3.93, 2.96, 7.35], [1.96, 8.06, 7.57], [7.87, 5.14, 7.98], [7.87, 10.63, 8.03], [1.97, 2.32, 8.16], [1.96, 11.75, 8.31], [1.97, 4.48, 8.68], [3.93, 5.83, 10.08], [7.87, 10.35, 10.23], [7.87, 7.99, 10.38], [1.96, 11.49, 10.72], [1.97, 5.07, 10.87], [0.0, 2.2, 10.85], [1.97, 7.56, 11.45], [1.97, 11.38, 12.92], [3.93, 4.95, 13.57], [1.97, 2.1, 13.59], [1.97, 7.51, 13.68], [0.0, 10.92, 13.96], [3.93, 8.6, 14.05], [0.0, 1.31, 14.38], [1.97, 2.69, 15.79], [1.97, 7.19, 16.12], [1.97, 4.87, 16.21], [3.93, 8.28, 16.48], [3.93, 1.89, 16.57], [1.97, 10.84, 16.59], [0.0, 4.41, 17.25], [3.93, 8.22, 18.71], [1.97, 1.79, 19.37], [0.0, 10.74, 19.38], [0.0, 4.35, 19.48], [1.97, 7.76, 19.75], [1.97, 5.45, 19.84], [1.97, 9.94, 20.17], [3.93, 11.33, 21.58], [0.0, 4.03, 21.91], [0.0, 1.71, 22.0], [1.97, 5.12, 22.28], [1.97, 10.53, 22.37], [0.0, 7.68, 22.38], [1.97, 1.25, 23.04], [1.97, 5.04, 24.52], [3.92, 10.4, 25.08], [1.94, 7.55, 25.2], [1.97, 1.18, 25.26], [7.87, 4.57, 25.54], [3.94, 2.31, 25.68], [0.01, 6.72, 26.03], [1.91, 8.21, 27.33], [1.96, 0.89, 27.56], [2.02, 10.38, 27.97], [3.92, 1.92, 28.02], [3.9, 7.51, 28.1], [2.01, 4.58, 28.12], [7.73, 9.96, 28.61], [7.87, 2.96, 7.35], [5.9, 8.06, 7.57], [3.93, 5.14, 7.98], [3.93, 10.63, 8.03], [5.9, 2.32, 8.16], [5.9, 11.75, 8.31], [5.9, 4.48, 8.68], [7.87, 5.83, 10.08], [3.93, 10.35, 10.23], [3.93, 7.99, 10.38], [5.9, 11.49, 10.72], [5.9, 5.07, 10.87], [3.93, 2.2, 10.85], [5.9, 7.56, 11.45], [5.9, 11.38, 12.92], [7.87, 4.95, 13.57], [5.9, 2.1, 13.59], [5.9, 7.51, 13.68], [3.93, 10.92, 13.96], [7.87, 8.6, 14.05], [3.93, 1.31, 14.38], [5.9, 2.69, 15.79], [5.9, 7.19, 16.12], [5.9, 4.87, 16.21], [7.87, 8.28, 16.48], [7.87, 1.89, 16.57], [5.9, 10.84, 16.59], [3.93, 4.41, 17.25], [7.87, 8.22, 18.71], [5.9, 1.79, 19.37], [3.93, 10.74, 19.38], [3.93, 4.35, 19.48], [5.9, 7.76, 19.75], [5.9, 5.45, 19.84], [5.9, 9.94, 20.17], [7.87, 11.33, 21.58], [3.93, 4.03, 21.91], [3.93, 1.71, 22.0], [5.9, 5.12, 22.28], [5.9, 10.53, 22.37], [3.93, 7.68, 22.38], [5.9, 1.25, 23.04], [5.91, 5.06, 24.51], [7.86, 10.4, 25.1], [5.92, 7.52, 25.22], [5.92, 1.2, 25.25], [3.95, 4.6, 25.51], [0.01, 2.29, 25.66], [3.92, 6.74, 25.97], [5.93, 8.13, 27.38], [5.91, 0.9, 27.52], [5.79, 10.39, 27.74], [7.87, 1.9, 28.06], [0.01, 7.59, 28.18], [6.0, 4.5, 28.26], [3.97, 9.64, 28.55], [3.87, 8.73, 52.35], [1.66, 11.68, 52.35], [5.4, 10.61, 53.13], [0.12, 1.76, 53.13], [3.99, 0.38, 51.85], [1.53, 9.22, 51.85], [6.35, 2.87, 51.59], [7.05, 11.71, 51.6], [3.67, 11.25, 49.59], [1.87, 2.42, 49.59], [5.52, 9.32, 49.33], [0.02, 0.48, 49.34], [3.97, 1.8, 48.33], [1.57, 10.65, 48.32], [5.81, 11.68, 48.08], [7.6, 8.71, 48.08], [3.67, 8.71, 46.1], [1.87, 11.68, 46.09], [5.5, 10.66, 45.85], [0.03, 1.8, 45.84], [3.96, 0.45, 44.8], [1.56, 9.31, 44.81], [5.8, 2.4, 44.55], [7.58, 11.22, 44.55], [3.65, 11.23, 42.57], [1.87, 2.4, 42.57], [5.5, 9.31, 42.32], [0.03, 0.45, 42.32], [3.97, 1.8, 41.28], [1.57, 10.65, 41.28], [5.81, 11.68, 41.03], [7.6, 8.71, 41.03], [3.67, 8.71, 39.05], [1.87, 11.68, 39.04], [5.5, 10.66, 38.8], [0.03, 1.8, 38.79], [3.96, 0.45, 37.76], [1.56, 9.31, 37.76], [5.8, 2.4, 37.5], [7.58, 11.22, 37.5], [3.65, 11.23, 35.53], [1.87, 2.4, 35.52], [5.5, 9.31, 35.27], [0.03, 0.45, 35.28], [3.95, 1.8, 34.25], [1.56, 10.66, 34.18], [5.79, 11.72, 34.0], [7.6, 8.7, 34.0], [3.33, 8.45, 32.28], [1.92, 11.53, 31.91], [5.55, 10.77, 31.69], [0.07, 1.56, 31.11], [3.93, 0.51, 30.59], [1.73, 9.14, 30.69], [5.81, 2.69, 30.51], [7.68, 10.77, 30.49], [3.87, 2.83, 52.35], [1.66, 5.79, 52.35], [5.4, 4.71, 53.13], [0.12, 7.66, 53.13], [3.99, 6.27, 51.85], [1.53, 3.33, 51.85], [6.35, 8.77, 51.59], [7.05, 5.81, 51.6], [3.67, 5.36, 49.59], [1.87, 8.32, 49.59], [5.52, 3.43, 49.33], [0.02, 6.38, 49.34], [3.97, 7.7, 48.33], [1.57, 4.76, 48.32], [5.81, 5.78, 48.08], [7.6, 2.81, 48.08], [3.67, 2.81, 46.1], [1.87, 5.78, 46.09], [5.5, 4.76, 45.85], [0.03, 7.7, 45.84], [3.96, 6.35, 44.8], [1.56, 3.41, 44.81], [5.8, 8.3, 44.55], [7.58, 5.32, 44.55], [3.65, 5.33, 42.57], [1.87, 8.29, 42.57], [5.5, 3.41, 42.32], [0.03, 6.34, 42.32], [3.97, 7.7, 41.28], [1.57, 4.76, 41.28], [5.81, 5.78, 41.03], [7.6, 2.81, 41.03], [3.67, 2.81, 39.05], [1.87, 5.78, 39.04], [5.5, 4.76, 38.8], [0.03, 7.7, 38.79], [3.96, 6.35, 37.76], [1.56, 3.41, 37.76], [5.8, 8.3, 37.5], [7.58, 5.32, 37.5], [3.65, 5.33, 35.53], [1.87, 8.29, 35.52], [5.5, 3.41, 35.27], [0.03, 6.34, 35.28], [3.97, 7.66, 34.39], [1.55, 4.74, 34.22], [5.79, 5.77, 34.14], [7.61, 2.82, 34.12], [3.71, 2.66, 31.98], [1.92, 5.76, 32.06], [5.38, 4.77, 31.95], [0.04, 7.55, 31.56], [3.99, 6.41, 30.79], [1.63, 3.5, 30.67], [5.61, 8.3, 31.29], [7.48, 5.11, 30.69]], "relaxed_positions_A": [[3.93, 2.96, 7.35], [1.96, 8.06, 7.57], [7.87, 5.14, 7.98], [7.87, 10.63, 8.03], [1.97, 2.32, 8.16], [1.96, 11.75, 8.31], [1.97, 4.48, 8.68], [3.93, 5.83, 10.08], [7.87, 10.35, 10.23], [7.87, 7.99, 10.38], [1.96, 11.49, 10.72], [1.97, 5.07, 10.87], [0.0, 2.2, 10.85], [1.97, 7.56, 11.45], [1.97, 11.38, 12.92], [3.93, 4.95, 13.57], [1.97, 2.1, 13.59], [1.97, 7.51, 13.68], [0.0, 10.92, 13.96], [3.93, 8.6, 14.05], [0.0, 1.31, 14.38], [1.97, 2.69, 15.79], [1.97, 7.19, 16.12], [1.97, 4.87, 16.21], [3.93, 8.28, 16.48], [3.93, 1.89, 16.57], [1.97, 10.84, 16.59], [0.0, 4.41, 17.25], [3.93, 8.22, 18.71], [1.97, 1.79, 19.37], [0.0, 10.74, 19.38], [0.0, 4.35, 19.48], [1.97, 7.76, 19.75], [1.97, 5.45, 19.84], [1.97, 9.94, 20.17], [3.93, 11.33, 21.58], [0.0, 4.03, 21.91], [0.0, 1.71, 22.0], [1.97, 5.12, 22.28], [1.97, 10.53, 22.37], [0.0, 7.68, 22.38], [1.97, 1.25, 23.04], [1.98, 5.07, 24.49], [3.92, 10.46, 25.15], [1.95, 7.66, 25.18], [1.97, 1.18, 25.3], [7.91, 4.64, 25.55], [3.93, 2.35, 25.76], [-0.01, 6.82, 26.01], [1.92, 8.3, 27.33], [1.95, 0.95, 27.63], [2.02, 10.44, 28.01], [3.88, 2.03, 28.09], [3.91, 7.51, 28.11], [2.07, 4.76, 28.07], [7.74, 10.1, 28.78], [7.87, 2.96, 7.35], [5.9, 8.06, 7.57], [3.93, 5.14, 7.98], [3.93, 10.63, 8.03], [5.9, 2.32, 8.16], [5.9, 11.75, 8.31], [5.9, 4.48, 8.68], [7.87, 5.83, 10.08], [3.93, 10.35, 10.23], [3.93, 7.99, 10.38], [5.9, 11.49, 10.72], [5.9, 5.07, 10.87], [3.93, 2.2, 10.85], [5.9, 7.56, 11.45], [5.9, 11.38, 12.92], [7.87, 4.95, 13.57], [5.9, 2.1, 13.59], [5.9, 7.51, 13.68], [3.93, 10.92, 13.96], [7.87, 8.6, 14.05], [3.93, 1.31, 14.38], [5.9, 2.69, 15.79], [5.9, 7.19, 16.12], [5.9, 4.87, 16.21], [7.87, 8.28, 16.48], [7.87, 1.89, 16.57], [5.9, 10.84, 16.59], [3.93, 4.41, 17.25], [7.87, 8.22, 18.71], [5.9, 1.79, 19.37], [3.93, 10.74, 19.38], [3.93, 4.35, 19.48], [5.9, 7.76, 19.75], [5.9, 5.45, 19.84], [5.9, 9.94, 20.17], [7.87, 11.33, 21.58], [3.93, 4.03, 21.91], [3.93, 1.71, 22.0], [5.9, 5.12, 22.28], [5.9, 10.53, 22.37], [3.93, 7.68, 22.38], [5.9, 1.25, 23.04], [5.93, 5.06, 24.52], [7.86, 10.45, 25.16], [5.94, 7.67, 25.19], [5.91, 1.22, 25.3], [3.92, 4.67, 25.5], [0.02, 2.33, 25.74], [3.97, 6.86, 25.93], [5.96, 8.2, 27.43], [5.9, 1.01, 27.63], [5.78, 10.46, 27.84], [7.91, 2.04, 28.1], [0.05, 7.54, 28.18], [5.98, 4.57, 28.34], [3.95, 9.65, 28.66], [3.85, 8.56, 52.42], [1.64, 11.51, 52.42], [5.38, 10.44, 53.2], [0.1, 1.59, 53.2], [3.97, 0.2, 51.92], [1.51, 9.05, 51.92], [6.33, 2.7, 51.67], [7.03, 11.54, 51.67], [3.65, 11.08, 49.66], [1.85, 2.25, 49.66], [5.5, 9.15, 49.4], [-0.0, 0.31, 49.41], [3.95, 1.63, 48.4], [1.55, 10.48, 48.4], [5.79, 11.51, 48.15], [7.58, 8.54, 48.15], [3.65, 8.54, 46.17], [1.85, 11.5, 46.16], [5.48, 10.49, 45.92], [0.01, 1.63, 45.91], [3.94, 0.28, 44.88], [1.54, 9.13, 44.88], [5.78, 2.23, 44.62], [7.56, 11.05, 44.62], [3.63, 11.05, 42.65], [1.85, 2.23, 42.64], [5.48, 9.14, 42.39], [0.01, 0.28, 42.39], [3.95, 1.63, 41.36], [1.55, 10.48, 41.35], [5.79, 11.51, 41.11], [7.58, 8.54, 41.1], [3.65, 8.54, 39.12], [1.85, 11.5, 39.12], [5.48, 10.49, 38.87], [0.01, 1.63, 38.87], [3.94, 0.28, 37.83], [1.54, 9.13, 37.83], [5.78, 2.23, 37.58], [7.56, 11.05, 37.58], [3.63, 11.05, 35.6], [1.85, 2.23, 35.6], [5.48, 9.14, 35.34], [0.01, 0.28, 35.35], [3.92, 1.67, 34.3], [1.54, 10.49, 34.27], [5.8, 11.62, 33.97], [7.57, 8.53, 34.02], [3.5, 8.47, 32.28], [1.87, 11.38, 31.96], [5.37, 10.53, 31.77], [-0.05, 1.42, 31.68], [3.89, 0.42, 30.66], [1.73, 8.97, 30.77], [5.82, 2.53, 30.66], [7.59, 10.64, 30.68], [3.85, 2.66, 52.42], [1.64, 5.62, 52.42], [5.38, 4.54, 53.2], [0.1, 7.49, 53.2], [3.97, 6.1, 51.92], [1.51, 3.15, 51.92], [6.33, 8.59, 51.67], [7.03, 5.64, 51.67], [3.65, 5.18, 49.66], [1.85, 8.14, 49.66], [5.5, 3.26, 49.4], [-0.0, 6.2, 49.41], [3.95, 7.52, 48.4], [1.55, 4.59, 48.4], [5.79, 5.61, 48.15], [7.58, 2.64, 48.15], [3.65, 2.64, 46.17], [1.85, 5.61, 46.16], [5.48, 4.59, 45.92], [0.01, 7.52, 45.91], [3.94, 6.18, 44.88], [1.54, 3.24, 44.88], [5.78, 8.12, 44.62], [7.56, 5.15, 44.62], [3.63, 5.16, 42.65], [1.85, 8.12, 42.64], [5.48, 3.24, 42.39], [0.01, 6.17, 42.39], [3.95, 7.52, 41.36], [1.55, 4.59, 41.35], [5.79, 5.61, 41.11], [7.58, 2.64, 41.1], [3.65, 2.64, 39.12], [1.85, 5.61, 39.12], [5.48, 4.59, 38.87], [0.01, 7.52, 38.87], [3.94, 6.18, 37.83], [1.54, 3.24, 37.83], [5.78, 8.12, 37.58], [7.56, 5.15, 37.58], [3.63, 5.16, 35.6], [1.85, 8.12, 35.6], [5.48, 3.24, 35.34], [0.01, 6.17, 35.35], [3.93, 7.52, 34.44], [1.52, 4.55, 34.29], [5.76, 5.63, 34.19], [7.54, 2.55, 33.97], [3.6, 2.62, 32.03], [1.91, 5.36, 32.0], [5.39, 4.66, 32.01], [0.11, 7.39, 31.69], [3.95, 6.26, 30.85], [1.53, 3.15, 30.58], [5.69, 8.02, 31.27], [7.53, 4.91, 30.59]], "largest_force_eV_per_A": 0.052}, "notes_on_the_results": {"warnings": ["The slab of Gd₃BiO₃ carries a field, by which its levels are put 0.46 eV higher at the interface than in its middle. The values are less sure for that.", "Alone, the slab of Gd₃BiO₃ has states deep in its gap, as a face that isn't fully reconstructed does. Its bare levels, the dipole and the work may therefore be far from a real surface's, and so may the line-up where the crystals hardly bond.", "The gap is broken only by edges that were corrected afterwards, with no charge allowed to follow.", "The comparison with measurements had no search of the whole zone, and took every spin–orbit shift from r²SCAN, so it doesn't test how the edges of Gd₃BiO₃ and ZnAs are found here."]}, "run_times": ["structure search with the learned potential PET-MAD and D3 (224 atoms): 422 s on 16 vCPUs (AMD EPYC).", "r²SCAN+rVV10 potentials and edges of a bulk crystal in our DFT code (14 atoms): 13 s on 16 vCPUs (Intel Xeon).", "HSE06 band edges of a bulk crystal in our DFT code (14 atoms): 165 s on 16 vCPUs (Intel Xeon).", "r²SCAN+rVV10 potentials and edges of a bulk crystal in our DFT code (16 atoms): 7 s on 16 vCPUs (AMD EPYC).", "HSE06 band edges of a bulk crystal in our DFT code (16 atoms): 13 s on 16 vCPUs (AMD EPYC).", "r²SCAN+rVV10 relaxation of a slab in our DFT code, 3 runs (112 to 224 atoms): 759 to 17,322 s each on 16 vCPUs (AMD EPYC, Intel Xeon).", "r²SCAN+rVV10 single point of a slab in our DFT code (224 atoms): 982 s on 60 vCPUs (AMD EPYC).", "r²SCAN+rVV10 single point of a slab in our DFT code (112 atoms): 321 s on 16 vCPUs (AMD EPYC).", "r²SCAN+rVV10 relaxation of a slab in our DFT code (112 atoms): 173 s on 16 vCPUs (Intel Xeon).", "r²SCAN+rVV10 single point of a slab in our DFT code (112 atoms): 113 s on 16 vCPUs (AMD EPYC).", "HSE06 band edges of Gd₃BiO₃, at listed points and over the zone, in our DFT code (14 atoms): 21 s on 16 vCPUs (Intel Xeon).", "HSE06 band edges of Gd₃BiO₃ over the zone, without and with spin–orbit coupling, each started from r²SCAN, in our DFT code (14 atoms): 670 s on 16 vCPUs (Intel Xeon).", "HSE06 band edges of ZnAs, at listed points and over the zone, in our DFT code (16 atoms): 15 s on 16 vCPUs (AMD EPYC)."]}